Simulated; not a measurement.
{"material": "F-43m CdS(111)A on R3m Sb₂TeSe₂(0001)", "family": "junctions of semiconductors and insulators", "design": {"substrate": "Sb2TeSe2", "film": "CdS F-43m", "fit": 1}, "method": "One abrupt interface between two stoichiometric slabs in vacuum, at 0 K, with the film strained to the substrate. Indices are on the axes of each space group's standard setting. Each crystal was relaxed beforehand in r²SCAN+rVV10 in VASP. The learned potential PET-MAD ranked its faces and endings, and with D3 chose the arrangement, and but for magnetic metals and some other magnets set the film's thinning and inner displacements and each slab's far face, which DFT holds as they are. r²SCAN+rVV10 in our DFT code (PAW, 480 eV, dipole correction) relaxed up to 6 Å on each side of the interface, and the same atoms of each slab alone, for up to three pairs of endings. The values are those of the pair with the highest work of separation less the cost of its two cuts, which is the potential's less what the bare slabs gain in DFT. Band edges are those of the unstrained bulk crystals in HSE06, plus any spin–orbit shift, lined up by the atoms' potentials in each slab's middle, and followed to the interface along any field there. The spin–orbit shifts of Sb₂TeSe₂ are HSE06's own, on that build. They're how far the whole zone's edges move, against the mean potential, when the coupling is turned on. The spin–orbit shifts of CdS are from r²SCAN in VASP. A bare slab's levels follow its field only until a band edge reaches the Fermi level, but the dipole follows it all the way, as the joined cell's levels do.", "check_against_measurements": {"summary": "The valence offsets were compared with published measurements on 103 pairs, whatever face was measured, and the conduction offsets on 40, many of them derived from measured gaps. They were 0.91 and 0.93 eV off (root mean square). Half of the valence offsets were within 0.38 eV, but 19 missed by over 1 eV, and the worst by 3.9 eV. Sorted afterwards, those with a face that is said to be made neutral by a partly filled plane, or with a warning of a field, did no better than predicting no change, and those with a gap of over 6 eV were about 1.2 eV off. The work and the dipole are unchecked. About a fifth of the library was added after this comparison: most of its magnets, ordered alloys and semimetals, every crystal of over 24 atoms, and those with Pr, Nd or a noble gas.", "properties": {"valence offset": {"bar": "missed, with a mean error in a change of 0.92 eV, against a bar of 0.35 and 1.76 for predicting no change", "least_change_taken_as_resolved": "0.95 eV"}, "conduction offset": {"bar": "missed, with a mean error in a change of 0.70 eV, against a bar of 0.35 and 1.42 for predicting no change", "least_change_taken_as_resolved": "0.95 eV"}}}, "known_limit": "Our DFT code often warns that a k-mesh, which is shifted off Γ, lacks the crystal's symmetry. For 107 bulk crystals with that warning, the HSE06 gaps were within 0.1 eV of VASP's. Its effect on the slabs is untested.", "warnings": ["Nothing tests how far the two crystals would react in time, or whether this interface could be grown. Other faces, endings or oxygen contents can give very different values."], "caution": "Some of these results are doubtful; see the notes after them.", "substrate": {"formula": "Sb2TeSe2", "space_group": "R3m", "lattice_lengths_A": [4.113, 4.113, 29.757], "face": "(0001)", "cells_in_the_ending": 1, "outer_planes_before_relaxing": "Te, Sb at 1.8 Å", "on_the_relaxed_bare_face": "each element's outermost atom lies at a depth of 0.0 Å for Te, 1.8 Å for Sb and 3.6 Å for Se", "hse06_gap_eV": 0.33, "r2scan_rvv10_gap_without_spin_orbit_coupling_eV": 0.57, "spin_orbit_coupling_included": true, "bare_ionisation_energy_eV": null, "bare_electron_affinity_eV": null}, "film": {"formula": "CdS", "space_group": "F-43m", "lattice_lengths_A": [5.862, 5.862, 5.862], "face": "(111)A", "cells_in_the_ending": 4, "outer_planes_before_relaxing": "Cd₃, S₄ at 0.8 Å", "on_the_relaxed_bare_face": "each element's outermost atom lies at a depth of 0.0 Å for Cd and 0.1 Å for S", "note": "The lattice lengths are the unstrained crystal's, and the bare levels the strained film's.", "hse06_gap_eV": 2.11, "r2scan_rvv10_gap_without_spin_orbit_coupling_eV": 1.5, "spin_orbit_coupling_included": true, "bare_ionisation_energy_eV": 5.87, "bare_electron_affinity_eV": 3.76}, "fit": "4 cells of CdS(111)A on 4 of Sb₂TeSe₂(0001), with [1-10] along [1-210], in 58.6 Å² and 116 atoms; the film is strained by −0.8% and −0.8% in the plane and +0.7% along its normal", "values": {"valence_offset_eV": -0.46, "conduction_offset_eV": 1.32, "work_of_separation_J_per_m2": 0.38, "shortest_distance_across_A": 3.19, "interface_dipole_eV": 0.46, "alignment": "straddling (type I), with the lower conduction edge in Sb₂TeSe₂ and the higher valence edge in Sb₂TeSe₂"}, "standard_errors": {"valence_offset_eV": 0.11, "conduction_offset_eV": 0.11, "interface_dipole_eV": 0.11}, "definitions": {"valence_offset_eV": "The film's valence edge less the substrate's.", "conduction_offset_eV": "The film's conduction edge less the substrate's.", "work_of_separation_J_per_m2": "The energy to part the interface into two relaxed slabs, with the film still strained.", "shortest_distance_across_A": "The shortest distance between an atom of the substrate and one of the film.", "interface_dipole_eV": "How far joining raises the film's levels against the substrate's, from where a common vacuum level puts them.", "standard_errors": "Rough allowances for tied endings, a field in a slab, charge in r²SCAN's bands or a semimetal's gap on the k-mesh. They aren't statistical, and leave out the method's own error."}, "search": ["the learned potential PET-MAD, with D3's dispersion, relaxed 32 placings of 2 pairs of endings, and has a work of separation of 0.40 J/m² for this one", "Sb₂TeSe₂ ends, before relaxing and in one cell of its face, in Te, Sb at 1.8 Å", "CdS(111)A is made neutral by a partly filled outer plane, and ends, before relaxing and in 4 cells of its face, in Cd₃, S₄ at 0.8 Å"], "other_endings": ["in the same DFT with CdS ending in S, Cd₄ at 2.5 Å, which ranks 0.22 J/m² behind: valence offset −1.11 eV, conduction offset +0.67 eV, dipole +0.58 eV and work of separation 0.26 J/m², with a bare ionisation energy of 6.64 eV for CdS and Cd–Te nearest across (its joined cell's furthest atom, of S, moved 2.61 Å; less sure, for a field in a slab, states deep in a bare slab's gap, a rearranged joined cell and a rearranged bare slab)"], "bonding": "shortest distance across 3.19 Å (Cd–Te, the film's atom first); contacts within 1.17 times their covalent radii and 0.7 Å of both atoms' shortest: Cd–Te 5.1 per nm² at 3.19–3.20 Å", "structure": {"cell_A": [[8.227, 0.0, 0.0], [-4.113, 7.125, 0.0], [0.0, 0.0, 64.8]], "symbols": "Se Sb Se Sb Te Se Sb Se Sb Te Se Sb Se Sb Te Se Sb Se Sb Te Se Sb Se Sb Te Se Sb Se Sb Te Se Sb Se Sb Te Se Sb Se Sb Te Se Sb Se Sb Te Se Sb Se Sb Te Se Sb Se Sb Te Se Sb Se Sb Te Cd S S S S Cd Cd Cd Cd S S S S Cd Cd Cd Cd S S S S Cd Cd Cd Cd S S S S Cd Cd Cd Cd S S S S Cd Cd Cd Cd S S S S Cd Cd Cd Cd S S S S Cd Cd Cd", "substrate_atoms": 60, "positions_from_the_learned_potential_A": [[0.01, 2.37, 6.58], [2.06, 3.56, 8.08], [2.06, 1.19, 9.91], [0.0, 2.37, 11.76], [0.0, 0.0, 13.53], [2.06, 1.19, 16.51], [-0.0, 2.37, 18.02], [0.0, 0.0, 19.83], [2.06, 1.19, 21.68], [0.0, 2.37, 23.45], [0.0, 0.0, 26.43], [2.06, 1.19, 27.94], [-0.0, 2.37, 29.75], [4.06, 0.02, 31.64], [2.05, 1.19, 33.45], [-2.05, 5.94, 6.58], [0.0, 7.12, 8.08], [0.01, 4.75, 9.91], [-2.06, 5.94, 11.76], [-2.06, 3.56, 13.53], [0.0, 4.75, 16.51], [-2.06, 5.94, 18.02], [-2.06, 3.56, 19.83], [0.0, 4.75, 21.68], [-2.06, 5.94, 23.45], [-2.06, 3.56, 26.43], [-0.0, 4.75, 27.94], [-2.06, 5.94, 29.75], [2.05, 3.52, 31.63], [-0.01, 4.75, 33.34], [4.12, 2.37, 6.58], [-2.05, 3.56, 8.08], [6.18, 1.19, 9.91], [4.11, 2.37, 11.76], [4.11, 0.0, 13.53], [6.17, 1.19, 16.51], [4.11, 2.37, 18.02], [4.11, 0.0, 19.83], [6.17, 1.19, 21.68], [4.11, 2.37, 23.45], [4.11, 0.0, 26.43], [6.17, 1.19, 27.94], [4.11, 2.38, 29.75], [0.03, 0.02, 31.63], [6.16, 1.19, 33.33], [2.06, 5.94, 6.58], [-4.11, 7.12, 8.08], [4.12, 4.75, 9.91], [2.06, 5.94, 11.76], [2.06, 3.56, 13.53], [4.11, 4.75, 16.51], [2.06, 5.94, 18.02], [2.06, 3.56, 19.83], [4.11, 4.75, 21.68], [2.06, 5.94, 23.45], [2.06, 3.56, 26.43], [4.11, 4.75, 27.94], [2.06, 5.94, 29.75], [6.16, 3.56, 31.58], [4.11, 4.75, 33.34], [4.1, 2.36, 58.22], [2.13, 3.5, 57.22], [6.07, 3.51, 57.23], [4.1, 7.12, 57.39], [4.1, 0.08, 57.21], [1.88, 1.08, 56.25], [6.33, 1.09, 56.25], [4.1, 4.93, 56.26], [-0.01, 4.73, 56.55], [2.04, 1.18, 53.74], [6.16, 1.18, 53.75], [4.1, 4.75, 53.75], [-0.01, 4.74, 53.94], [-2.07, 5.93, 52.94], [2.05, 5.93, 52.94], [4.1, 2.37, 52.94], [-0.01, 2.37, 52.94], [-2.07, 5.93, 50.4], [2.05, 5.93, 50.4], [4.1, 2.37, 50.4], [-0.01, 2.37, 50.4], [6.16, 3.56, 49.53], [2.05, 3.56, 49.53], [-0.01, 7.12, 49.53], [4.1, 7.12, 49.53], [6.16, 3.56, 47.0], [2.05, 3.56, 47.0], [-0.01, 7.12, 47.0], [4.1, 7.12, 47.0], [6.16, 1.18, 46.12], [2.05, 1.18, 46.12], [-0.01, 4.74, 46.12], [4.1, 4.74, 46.12], [6.16, 1.18, 43.59], [2.05, 1.18, 43.59], [-0.01, 4.74, 43.59], [4.1, 4.74, 43.59], [2.05, 5.93, 42.72], [-2.07, 5.93, 42.72], [-0.01, 2.37, 42.72], [4.1, 2.37, 42.72], [2.05, 5.94, 40.16], [-2.07, 5.95, 40.2], [-0.0, 2.38, 40.2], [4.1, 2.37, 40.2], [2.05, 3.54, 39.27], [6.16, 3.56, 39.39], [0.01, 0.02, 39.28], [4.08, 0.01, 39.28], [2.05, 3.35, 36.75], [6.16, 3.57, 36.84], [0.19, 0.13, 36.76], [3.9, 0.13, 36.76], [6.16, 1.04, 36.53], [3.97, 4.84, 36.53], [0.12, 4.84, 36.53]], "relaxed_positions_A": [[0.01, 2.37, 6.58], [2.06, 3.56, 8.08], [2.06, 1.19, 9.91], [0.0, 2.37, 11.76], [0.0, 0.0, 13.53], [2.06, 1.19, 16.51], [0.0, 2.37, 18.02], [0.0, 0.0, 19.83], [2.06, 1.19, 21.68], [0.0, 2.37, 23.45], [0.0, 0.0, 26.43], [2.06, 1.19, 27.94], [-0.01, 2.38, 29.78], [4.08, 0.02, 31.63], [2.04, 1.2, 33.46], [-2.05, 5.94, 6.58], [0.0, 7.12, 8.08], [0.01, 4.75, 9.91], [-2.06, 5.94, 11.76], [-2.06, 3.56, 13.53], [0.0, 4.75, 16.51], [-2.06, 5.94, 18.02], [-2.06, 3.56, 19.83], [0.0, 4.75, 21.68], [-2.06, 5.94, 23.45], [-2.06, 3.56, 26.43], [0.0, 4.75, 27.94], [-2.07, 5.94, 29.78], [2.05, 3.53, 31.63], [-0.03, 4.75, 33.36], [4.12, 2.37, 6.58], [-2.05, 3.56, 8.08], [6.18, 1.19, 9.91], [4.11, 2.37, 11.76], [4.11, 0.0, 13.53], [6.17, 1.19, 16.51], [4.11, 2.37, 18.02], [4.11, 0.0, 19.83], [6.17, 1.19, 21.68], [4.11, 2.37, 23.45], [4.11, 0.0, 26.43], [6.17, 1.19, 27.94], [4.11, 2.38, 29.77], [0.02, 0.02, 31.63], [6.15, 1.21, 33.36], [2.06, 5.94, 6.58], [-4.11, 7.12, 8.08], [4.12, 4.75, 9.91], [2.06, 5.94, 11.76], [2.06, 3.56, 13.53], [4.11, 4.75, 16.51], [2.06, 5.94, 18.02], [2.06, 3.56, 19.83], [4.11, 4.75, 21.68], [2.06, 5.94, 23.45], [2.06, 3.56, 26.43], [4.11, 4.75, 27.94], [2.05, 5.94, 29.76], [6.16, 3.56, 31.56], [4.1, 4.75, 33.36], [4.1, 2.36, 58.22], [2.13, 3.51, 57.22], [6.08, 3.51, 57.23], [4.11, 7.12, 57.39], [4.11, 0.08, 57.21], [1.89, 1.08, 56.25], [6.33, 1.09, 56.25], [4.11, 4.94, 56.26], [-0.01, 4.74, 56.55], [2.05, 1.18, 53.74], [6.17, 1.19, 53.75], [4.11, 4.75, 53.75], [-0.0, 4.75, 53.94], [-2.06, 5.94, 52.94], [2.05, 5.94, 52.94], [4.11, 2.37, 52.94], [-0.0, 2.37, 52.94], [-2.06, 5.94, 50.4], [2.05, 5.94, 50.4], [4.11, 2.37, 50.4], [-0.0, 2.37, 50.4], [6.17, 3.56, 49.53], [2.05, 3.56, 49.53], [-0.0, 7.12, 49.53], [4.11, 7.12, 49.53], [6.17, 3.56, 47.0], [2.05, 3.56, 47.0], [-0.0, 7.12, 47.0], [4.11, 7.12, 47.0], [6.17, 1.19, 46.12], [2.05, 1.19, 46.12], [-0.0, 4.75, 46.12], [4.11, 4.75, 46.12], [6.17, 1.19, 43.59], [2.05, 1.19, 43.59], [-0.0, 4.75, 43.59], [4.11, 4.75, 43.59], [2.05, 5.94, 42.71], [-2.06, 5.94, 42.71], [-0.0, 2.37, 42.71], [4.11, 2.37, 42.71], [2.05, 5.94, 40.15], [-2.07, 5.95, 40.19], [-0.0, 2.38, 40.19], [4.1, 2.38, 40.19], [2.05, 3.54, 39.27], [6.16, 3.57, 39.38], [0.02, 0.02, 39.28], [4.08, 0.02, 39.28], [2.05, 3.34, 36.74], [6.17, 3.57, 36.81], [0.2, 0.12, 36.74], [3.89, 0.13, 36.74], [6.16, 1.04, 36.55], [3.98, 4.83, 36.55], [0.13, 4.84, 36.55]], "largest_force_eV_per_A": 0.023}, "notes_on_the_results": {"warnings": ["The slab of Sb₂TeSe₂ carries a field, by which its levels are put 0.76 eV lower at the interface than in its middle. The values are less sure for that.", "In the slab of Sb₂TeSe₂, the elements' potentials have shifted from the bulk's by amounts that differ by 0.32 eV, and their mean places its edges.", "Alone, the slab of Sb₂TeSe₂ has states deep in its gap, as a face that isn't fully reconstructed does. Its bare levels, the dipole and the work may therefore be far from a real surface's, and so may the line-up where the crystals hardly bond.", "Spin–orbit coupling may close or invert Sb₂TeSe₂'s gap, so its edges may be out by a few tenths of an eV.", "CdS's bare levels, and so the dipole, are those of its partly filled plane, and may be far from a real surface's. So may the line-up, where the crystals hardly bond.", "The comparison with measurements had no search of the whole zone, and took every spin–orbit shift from r²SCAN, so it doesn't test how the edges of Sb₂TeSe₂ are found here."], "why_null": "Values of bare_ionisation_energy_eV and bare_electron_affinity_eV that aren't known to be sound are left out."}, "run_times": ["structure search with the learned potential PET-MAD and D3 (116 atoms): 207 s on 16 vCPUs (AMD EPYC).", "r²SCAN+rVV10 potentials and edges of a bulk crystal in our DFT code, 2 runs (2 to 5 atoms): 6 to 13 s each on 16 vCPUs (AMD EPYC, Intel Xeon).", "HSE06 band edges of a bulk crystal in our DFT code, 2 runs (2 to 5 atoms): 7 to 21 s each on 16 vCPUs (Intel Xeon).", "r²SCAN+rVV10 relaxation of a slab in our DFT code, 5 runs (56 to 116 atoms): 26 to 300 s each on 16 vCPUs (AMD EPYC, Intel Xeon).", "r²SCAN+rVV10 single point of a slab in our DFT code, 5 runs (56 to 116 atoms): 48 to 280 s each on 16 vCPUs (AMD EPYC).", "HSE06 band edges of Sb₂TeSe₂, at listed points and over the zone, in our DFT code (5 atoms): 22 s on 16 vCPUs (Intel Xeon).", "HSE06 band edges of Sb₂TeSe₂ over the zone, without and with spin–orbit coupling, each started from r²SCAN, in our DFT code (5 atoms): 251 s on 16 vCPUs (Intel Xeon).", "HSE06 band edges of CdS, at listed points and over the zone, in our DFT code (2 atoms): 10 s on 16 vCPUs (AMD EPYC)."]}